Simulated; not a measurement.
{"material": "Pbcn MgNb₂O₆(100) on Pnma LaYO₃(110)", "family": "junctions of semiconductors and insulators", "design": {"substrate": "LaYO3", "film": "MgNb2O6", "fit": 1}, "method": "One abrupt interface between two stoichiometric slabs in vacuum, at 0 K, with the film strained to the substrate. Indices are on the axes of each space group's standard setting. Each crystal was relaxed beforehand in r²SCAN+rVV10 in VASP. The learned potential PET-MAD ranked its faces and endings, and with D3 chose the arrangement, and but for magnetic metals and some other magnets set the film's thinning and inner displacements and each slab's far face, which DFT holds as they are. r²SCAN+rVV10 in our DFT code (PAW, 480 eV, dipole correction) relaxed up to 6 Å on each side of the interface, and the same atoms of each slab alone, for up to three pairs of endings. The values are those of the pair with the highest work of separation less the cost of its two cuts, which is the potential's less what the bare slabs gain in DFT. Band edges are those of the unstrained bulk crystals in HSE06, plus any spin–orbit shift from r²SCAN in VASP, lined up by the atoms' potentials in each slab's middle, and followed to the interface along any field there.", "check_against_measurements": {"summary": "The valence offsets were compared with published measurements on 103 pairs, whatever face was measured, and the conduction offsets on 40, many of them derived from measured gaps. They were 0.91 and 0.93 eV off (root mean square). Half of the valence offsets were within 0.38 eV, but 19 missed by over 1 eV, and the worst by 3.9 eV. Sorted afterwards, those with a face that is said to be made neutral by a partly filled plane, or with a warning of a field, did no better than predicting no change, and those with a gap of over 6 eV were about 1.2 eV off. The work and the dipole are unchecked. About a fifth of the library was added after this comparison: most of its magnets, ordered alloys and semimetals, every crystal of over 24 atoms, and those with Pr, Nd or a noble gas.", "properties": {"valence offset": {"bar": "missed, with a mean error in a change of 0.92 eV, against a bar of 0.35 and 1.76 for predicting no change", "least_change_taken_as_resolved": "0.95 eV"}, "conduction offset": {"bar": "missed, with a mean error in a change of 0.70 eV, against a bar of 0.35 and 1.42 for predicting no change", "least_change_taken_as_resolved": "0.95 eV"}}}, "warnings": ["Only those faces of MgNb₂O₆ that have small cells were tried, so it may have one of lower energy.", "Nothing tests whether the two crystals would react, or whether this interface could be grown. Other faces, endings or oxygen contents can give very different values."], "caution": "Some of these results are doubtful; see the notes after them.", "substrate": {"formula": "LaYO3", "space_group": "Pnma", "lattice_lengths_A": [6.075, 8.487, 5.868], "face": "(110)", "cells_in_the_ending": 1, "outer_planes_before_relaxing": "La, O₂ at 0.4 Å, O at 0.9 Å, Y₂ at 1.5 Å", "hse06_gap_eV": 6.36, "r2scan_rvv10_gap_without_spin_orbit_coupling_eV": 4.99, "spin_orbit_coupling_included": true, "bare_ionisation_energy_eV": 5.28, "bare_electron_affinity_eV": -1.08}, "film": {"formula": "MgNb2O6", "space_group": "Pbcn", "lattice_lengths_A": [14.157, 5.684, 5.014], "face": "(100)", "cells_in_the_ending": 1, "outer_planes_before_relaxing": "Mg, O₄ at 1.2 Å, Nb₂ at 2.3 Å", "note": "The lattice lengths are the unstrained crystal's, and the bare levels the strained film's.", "hse06_gap_eV": 5.18, "r2scan_rvv10_gap_without_spin_orbit_coupling_eV": 4.09, "spin_orbit_coupling_included": true, "bare_ionisation_energy_eV": 7.31, "bare_electron_affinity_eV": 2.12}, "fit": "2 cells of MgNb₂O₆(100) on 1 of LaYO₃(110), with [010] along [001], in 61.2 Å² and 188 atoms; the film is strained by +4.1% and +3.2% in the plane and −3.5% along its normal", "values": {"valence_offset_eV": -1.09, "conduction_offset_eV": -2.26, "work_of_separation_J_per_m2": 1.56, "shortest_distance_across_A": 1.93, "interface_dipole_eV": 0.94, "alignment": "staggered (type II), with the lower conduction edge in MgNb₂O₆ and the higher valence edge in LaYO₃"}, "standard_errors": {}, "definitions": {"valence_offset_eV": "The film's valence edge less the substrate's.", "conduction_offset_eV": "The film's conduction edge less the substrate's.", "work_of_separation_J_per_m2": "The energy to part the interface into two relaxed slabs, with the film still strained.", "shortest_distance_across_A": "The shortest distance between an atom of the substrate and one of the film.", "interface_dipole_eV": "How far joining raises the film's levels against the substrate's, from where a common vacuum level puts them."}, "search": ["the learned potential PET-MAD, with D3's dispersion, relaxed 32 placings, and has a work of separation of 1.66 J/m² for this one", "LaYO₃ ends, before relaxing and in one cell of its face, in La, O₂ at 0.4 Å, O at 0.9 Å, Y₂ at 1.5 Å", "MgNb₂O₆ ends, before relaxing and in one cell of its face, in Mg, O₄ at 1.2 Å, Nb₂ at 2.3 Å"], "other_endings": [], "bonding": "shortest distance across 1.93 Å (Mg–O, the film's atom first); contacts within 1.17 times their covalent radii and 0.7 Å of both atoms' shortest: Mg–O 4.9 per nm² at 1.93–1.98 Å, O–La 4.9 per nm² at 2.51–2.70 Å, O–Y 1.6 per nm² at 2.87 Å", "structure": {"cell_A": [[5.868, 0.0, 0.0], [0.0, 10.437, 0.0], [0.0, 0.0, 53.76]], "symbols": "La O O O Y Y O O La O O La O O Y Y O O La O O La O O Y Y O O La O O La O O Y Y O O La O O La O O Y Y O O La O O La O O Y Y O O La O O La O O Y Y O O La O O La O O Y Y O O O La Mg O O O O Nb Nb O O O O Nb Nb O O O O Mg Mg O O O O Nb Nb O O O O Nb Nb O O O O Mg Mg O O O O Nb Nb O O O O Nb Nb O O O O Mg Mg O O O O Nb Nb O O O O Nb Nb O O O O Mg Mg O O O O Nb Nb O O O O Nb Nb O O O O Mg Mg O O O O Nb Nb O O O O Nb Nb O O O O Mg", "substrate_atoms": 80, "positions_from_the_learned_potential_A": [[0.0, 0.41, 6.76], [0.98, 8.81, 7.08], [3.73, 0.08, 7.16], [5.11, 2.58, 7.44], [3.12, 2.03, 8.14], [0.06, 7.21, 8.17], [1.22, 0.8, 8.69], [2.2, 3.8, 9.02], [2.73, 9.2, 8.92], [4.95, 5.61, 9.34], [1.75, 7.03, 9.4], [0.0, 3.44, 9.49], [5.05, 8.65, 9.51], [4.03, 1.31, 9.92], [5.86, 0.15, 10.55], [2.99, 5.4, 10.39], [1.8, 9.46, 11.11], [0.74, 2.08, 11.46], [0.1, 7.22, 11.51], [4.04, 3.84, 11.68], [1.2, 5.17, 11.82], [3.01, 1.76, 12.0], [3.7, 6.89, 12.03], [4.74, 10.0, 12.34], [2.93, 8.84, 12.96], [0.0, 3.62, 12.96], [1.13, 7.68, 13.58], [2.17, 0.34, 13.9], [2.84, 5.52, 13.95], [4.74, 2.06, 14.13], [1.81, 3.41, 14.26], [5.77, 10.39, 14.44], [5.1, 5.13, 14.49], [4.06, 8.23, 14.81], [0.0, 7.07, 15.43], [2.93, 1.85, 15.43], [1.81, 5.91, 16.05], [0.76, 9.01, 16.37], [0.09, 3.75, 16.42], [4.06, 0.29, 16.6], [1.13, 1.64, 16.73], [3.03, 8.62, 16.91], [3.7, 3.37, 16.96], [4.74, 6.47, 17.28], [2.93, 5.3, 17.9], [0.0, 0.08, 17.9], [1.13, 4.14, 18.52], [2.17, 7.24, 18.84], [2.84, 1.99, 18.89], [4.74, 8.96, 19.07], [1.81, 10.31, 19.2], [5.77, 6.85, 19.38], [5.1, 1.6, 19.43], [4.06, 4.7, 19.75], [0.0, 3.54, 20.37], [2.93, 8.75, 20.37], [1.77, 2.32, 20.97], [0.77, 5.43, 21.37], [0.06, 0.16, 21.28], [4.17, 7.22, 21.49], [1.14, 8.52, 21.66], [3.07, 5.18, 21.92], [3.66, 10.28, 21.86], [4.66, 2.89, 22.12], [2.92, 1.75, 22.82], [0.08, 6.99, 22.97], [0.99, 0.7, 23.32], [2.32, 3.73, 23.9], [2.9, 8.88, 23.85], [4.7, 5.4, 23.89], [2.07, 6.65, 24.03], [5.84, 3.32, 24.08], [5.08, 8.56, 24.29], [3.88, 0.83, 24.65], [0.02, 0.0, 25.07], [3.17, 5.13, 25.38], [1.81, 9.55, 25.9], [0.85, 1.98, 25.89], [4.47, 3.5, 25.95], [2.91, 1.39, 26.7], [0.43, 0.86, 47.0], [4.56, 1.63, 46.77], [5.76, 4.28, 46.68], [2.46, 4.95, 46.52], [1.7, 2.2, 46.51], [3.27, 1.17, 45.63], [1.11, 3.73, 45.5], [2.97, 2.91, 44.45], [1.23, 0.29, 44.4], [4.26, 0.24, 44.23], [5.82, 2.83, 44.21], [4.02, 3.74, 43.04], [0.17, 1.12, 43.04], [4.41, 2.07, 42.15], [5.65, 4.66, 42.16], [2.8, 4.53, 41.95], [1.38, 1.91, 41.95], [3.03, 1.1, 40.87], [1.17, 3.7, 40.87], [1.4, 0.27, 39.79], [2.82, 2.9, 39.79], [5.66, 2.73, 39.58], [4.41, 0.13, 39.58], [0.21, 1.08, 38.7], [4.01, 3.69, 38.69], [5.81, 4.55, 37.53], [4.27, 1.95, 37.53], [1.33, 1.94, 37.37], [2.87, 4.55, 37.37], [1.08, 3.69, 36.21], [3.14, 1.08, 36.21], [1.48, 0.13, 35.32], [2.72, 2.73, 35.32], [5.75, 2.89, 35.11], [4.33, 0.27, 35.12], [4.1, 3.7, 34.03], [0.1, 1.1, 34.04], [4.31, 1.9, 32.96], [5.74, 4.53, 32.95], [2.72, 4.66, 32.75], [1.48, 2.06, 32.75], [3.09, 1.14, 31.9], [1.03, 3.73, 31.84], [2.79, 2.86, 30.66], [1.34, 0.22, 30.72], [4.28, 0.28, 30.56], [5.72, 2.86, 30.63], [3.75, 3.85, 29.3], [0.12, 1.12, 29.55], [4.46, 2.2, 28.48], [5.49, 4.68, 28.44], [2.67, 4.29, 27.96], [1.27, 1.96, 28.46], [0.01, 3.09, 27.29], [0.43, 6.08, 47.0], [4.56, 6.85, 46.77], [5.76, 9.5, 46.68], [2.46, 10.16, 46.52], [1.7, 7.42, 46.51], [3.27, 6.39, 45.63], [1.11, 8.95, 45.5], [2.97, 8.12, 44.45], [1.23, 5.51, 44.4], [4.26, 5.46, 44.23], [5.82, 8.05, 44.21], [4.02, 8.96, 43.04], [0.17, 6.34, 43.04], [4.41, 7.28, 42.15], [5.65, 9.88, 42.16], [2.8, 9.75, 41.95], [1.38, 7.13, 41.95], [3.03, 6.32, 40.87], [1.17, 8.92, 40.87], [1.4, 5.49, 39.79], [2.82, 8.11, 39.79], [5.66, 7.95, 39.58], [4.41, 5.35, 39.58], [0.21, 6.3, 38.7], [4.01, 8.91, 38.69], [5.81, 9.77, 37.53], [4.27, 7.16, 37.53], [1.33, 7.16, 37.37], [2.87, 9.77, 37.37], [1.08, 8.91, 36.21], [3.14, 6.3, 36.21], [1.48, 5.35, 35.32], [2.72, 7.95, 35.32], [5.75, 8.11, 35.11], [4.33, 5.49, 35.12], [4.1, 8.92, 34.03], [0.1, 6.32, 34.04], [4.31, 7.12, 32.96], [5.74, 9.74, 32.95], [2.72, 9.88, 32.75], [1.48, 7.28, 32.75], [3.1, 6.33, 31.89], [1.08, 8.94, 31.89], [2.89, 8.07, 30.68], [1.3, 5.44, 30.64], [4.14, 5.5, 30.44], [0.01, 8.1, 30.48], [4.07, 8.92, 29.41], [0.17, 6.3, 29.27], [4.54, 7.39, 28.43], [5.65, 10.0, 28.38], [2.89, 9.78, 28.34], [1.34, 6.98, 28.1], [1.32, 8.87, 27.64]], "relaxed_positions_A": [[0.0, 0.41, 6.76], [0.98, 8.81, 7.08], [3.73, 0.08, 7.16], [5.11, 2.58, 7.44], [3.12, 2.03, 8.14], [0.06, 7.21, 8.17], [1.22, 0.8, 8.69], [2.2, 3.8, 9.02], [2.73, 9.2, 8.92], [4.95, 5.61, 9.34], [1.75, 7.03, 9.4], [0.0, 3.44, 9.49], [5.05, 8.65, 9.51], [4.03, 1.31, 9.92], [5.86, 0.15, 10.55], [2.99, 5.4, 10.39], [1.8, 9.46, 11.11], [0.74, 2.08, 11.46], [0.1, 7.22, 11.51], [4.04, 3.84, 11.68], [1.2, 5.17, 11.82], [3.01, 1.76, 12.0], [3.7, 6.89, 12.03], [4.74, 10.0, 12.34], [2.93, 8.84, 12.96], [0.0, 3.62, 12.96], [1.13, 7.68, 13.58], [2.17, 0.34, 13.9], [2.84, 5.52, 13.95], [4.74, 2.06, 14.13], [1.81, 3.41, 14.26], [5.77, 10.39, 14.44], [5.1, 5.13, 14.49], [4.06, 8.23, 14.81], [0.0, 7.07, 15.43], [2.93, 1.85, 15.43], [1.81, 5.91, 16.05], [0.76, 9.01, 16.37], [0.09, 3.75, 16.42], [4.06, 0.29, 16.6], [1.13, 1.64, 16.73], [3.03, 8.62, 16.91], [3.7, 3.37, 16.96], [4.74, 6.47, 17.28], [2.93, 5.3, 17.9], [0.0, 0.08, 17.9], [1.13, 4.14, 18.52], [2.17, 7.24, 18.84], [2.84, 1.99, 18.89], [4.74, 8.96, 19.07], [1.81, 10.31, 19.2], [5.77, 6.85, 19.38], [5.1, 1.6, 19.43], [4.06, 4.7, 19.75], [0.0, 3.54, 20.37], [2.93, 8.75, 20.37], [1.76, 2.34, 21.0], [0.75, 5.41, 21.4], [0.06, 0.16, 21.26], [4.16, 7.24, 21.53], [1.16, 8.51, 21.69], [3.06, 5.17, 21.9], [3.66, 10.28, 21.86], [4.66, 2.89, 22.12], [2.92, 1.75, 22.8], [0.08, 6.99, 22.98], [1.0, 0.7, 23.33], [2.3, 3.72, 23.91], [2.9, 8.88, 23.83], [4.7, 5.4, 23.91], [2.06, 6.66, 24.06], [5.83, 3.31, 24.07], [5.09, 8.56, 24.31], [3.91, 0.87, 24.65], [0.02, -0.0, 25.07], [3.15, 5.13, 25.35], [1.82, 9.59, 25.92], [0.83, 1.99, 25.93], [4.43, 3.51, 26.0], [2.91, 1.42, 26.67], [0.44, 0.87, 47.07], [4.57, 1.64, 46.83], [5.77, 4.29, 46.75], [2.47, 4.95, 46.58], [1.71, 2.21, 46.57], [3.29, 1.18, 45.7], [1.12, 3.74, 45.57], [2.99, 2.91, 44.52], [1.24, 0.3, 44.47], [4.27, 0.24, 44.3], [5.84, 2.84, 44.28], [4.03, 3.75, 43.1], [0.19, 1.13, 43.1], [4.42, 2.07, 42.22], [5.66, 4.67, 42.22], [2.81, 4.53, 42.02], [1.39, 1.91, 42.01], [3.05, 1.1, 40.94], [1.18, 3.71, 40.94], [1.42, 0.28, 39.85], [2.83, 2.9, 39.86], [5.67, 2.74, 39.65], [4.43, 0.14, 39.64], [0.22, 1.08, 38.76], [4.02, 3.7, 38.76], [5.82, 4.56, 37.6], [4.28, 1.95, 37.6], [1.34, 1.95, 37.44], [2.88, 4.56, 37.44], [1.09, 3.7, 36.28], [3.15, 1.09, 36.28], [1.49, 0.14, 35.39], [2.73, 2.74, 35.39], [5.76, 2.9, 35.18], [4.34, 0.28, 35.19], [4.11, 3.71, 34.1], [0.11, 1.1, 34.1], [4.33, 1.91, 33.03], [5.75, 4.53, 33.02], [2.73, 4.67, 32.82], [1.49, 2.07, 32.82], [3.1, 1.14, 31.95], [1.05, 3.74, 31.9], [2.81, 2.85, 30.74], [1.35, 0.23, 30.79], [4.28, 0.28, 30.62], [5.75, 2.85, 30.69], [3.78, 3.85, 29.37], [0.14, 1.13, 29.59], [4.47, 2.2, 28.54], [5.51, 4.68, 28.51], [2.68, 4.32, 28.07], [1.28, 1.96, 28.49], [-0.01, 3.1, 27.31], [0.44, 6.09, 47.07], [4.57, 6.85, 46.83], [5.77, 9.51, 46.75], [2.47, 10.17, 46.58], [1.71, 7.43, 46.57], [3.29, 6.39, 45.7], [1.12, 8.96, 45.57], [2.99, 8.13, 44.52], [1.24, 5.52, 44.47], [4.27, 5.46, 44.3], [5.84, 8.06, 44.28], [4.03, 8.97, 43.1], [0.19, 6.35, 43.1], [4.42, 7.29, 42.22], [5.66, 9.89, 42.22], [2.81, 9.75, 42.02], [1.39, 7.13, 42.01], [3.05, 6.32, 40.94], [1.18, 8.93, 40.94], [1.42, 5.5, 39.85], [2.83, 8.12, 39.86], [5.67, 7.96, 39.65], [4.43, 5.36, 39.64], [0.22, 6.3, 38.76], [4.02, 8.92, 38.76], [5.82, 9.78, 37.6], [4.28, 7.17, 37.6], [1.34, 7.17, 37.44], [2.88, 9.78, 37.44], [1.09, 8.92, 36.28], [3.15, 6.3, 36.28], [1.49, 5.36, 35.39], [2.73, 7.96, 35.39], [5.76, 8.12, 35.18], [4.34, 5.49, 35.19], [4.11, 8.93, 34.1], [0.11, 6.32, 34.1], [4.33, 7.13, 33.03], [5.75, 9.75, 33.02], [2.73, 9.89, 32.82], [1.49, 7.29, 32.82], [3.11, 6.34, 31.94], [1.09, 8.95, 31.94], [2.9, 8.07, 30.75], [1.32, 5.44, 30.72], [4.16, 5.5, 30.52], [0.02, 8.1, 30.56], [4.08, 8.92, 29.46], [0.18, 6.3, 29.33], [4.53, 7.38, 28.51], [5.67, 9.97, 28.47], [2.9, 9.78, 28.39], [1.35, 7.01, 28.17], [1.34, 8.89, 27.65]], "largest_force_eV_per_A": 0.047}, "notes_on_the_results": {"known_limit": "An outer plane is only partly filled on MgNb₂O₆(100) (which keeps Mg of a plane of Mg₂) and LaYO₃(110) (which keeps O₂ of a plane of LaO₃). Such a face's bare levels may be far from a real surface's, and so may the line-up where the crystals hardly bond. The comparison with measurements didn't count these among its partly filled polar planes.", "warnings": ["The joined cell has rearranged, moving an atom of Mg in MgNb₂O₆ by 1.3 Å, and another search could end elsewhere."]}, "run_times": ["structure search with the learned potential PET-MAD and D3 (188 atoms): 474 s on 16 vCPUs (Intel Xeon).", "r²SCAN+rVV10 potentials and edges of a bulk crystal in our DFT code, 2 runs (20 to 36 atoms): 7 to 8 s each on 16 vCPUs (AMD EPYC).", "HSE06 band edges of a bulk crystal in our DFT code, 2 runs (20 to 36 atoms): 15 to 29 s each on 60 vCPUs (AMD EPYC).", "r²SCAN+rVV10 relaxation of a slab in our DFT code, 3 runs (80 to 188 atoms): 77 to 552 s each on 16 vCPUs (AMD EPYC, Intel Xeon).", "r²SCAN+rVV10 single point of a slab in our DFT code, 3 runs (80 to 188 atoms): 37 to 208 s each on 16 vCPUs (AMD EPYC, Intel Xeon)."]}